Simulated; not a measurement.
{"series": "On the (111) face of a bixbyite oxide, B(CH₃)₃ converts the oxide: a metal atom leaves with CH₃ ligands, and the rest of the reagent stays", "what_changes": "the compound", "about": "These values are gathered from the members' own records, and the series may have further members that aren't given here. A pair of members is compared in the methods that have both. The methods disagree on it if two put it in opposite orders, each by more than any stated margin, and it's otherwise too close to tell if one is within that margin. Signs are counted likewise. A percentage is null where the mean size is within the margin. Agreement between methods doesn't show that they're right.", "quantities": [{"quantity": "the energy of the conversion, in eV", "methods_and_checks": ["A model of a step in thermal atomic layer etching. Materials and reagents are varied systematically, so this pair needn't be a known or workable etch. Each value is the energy of its equation's right side less the left, so a large positive one is a very unfavourable step. What isn't in square brackets is a gas. Each gas is the one written molecule, though some would condense or form dimers, as those of Al and Ga do strongly. A conversion counts from the free reagent and the bare surface, so it includes the binding of all that stays. The merely adsorbed reagent may lie far lower, so a negative value doesn't show that the oxide is etched. Plane-wave PAW DFT, with no zero-point terms. Learned potentials proposed the structures, r²SCAN+rVV10 converged them, and any other method is a single point on those. RPBE has no dispersion term, so can put a state that dispersion binds, as it does a large adsorbed molecule, far too high. This sort of step hasn't been checked against measurements on surfaces. With two or more ligands on the atom, one search alone can miss a far lower form. "], "members": [{"member": "In₂O₃", "note": "[surface] + B(CH₃)₃ → [converted surface] + In(CH₃)₃.", "r²SCAN+rVV10": 1.91, "HSE06-D3(BJ)": 1.74, "rev-vdW-DF2": 1.56, "RPBE": 1.29}, {"member": "Y₂O₃", "note": "[surface] + B(CH₃)₃ → [converted surface] + Y(CH₃)₃. In the converted surface, 2 of the surface's own O have changed site. That state's energy includes this, on which the methods can differ much.", "r²SCAN+rVV10": 6.21, "HSE06-D3(BJ)": 6.32, "rev-vdW-DF2": 6.0, "RPBE": 5.47, "ωB97M-V": 6.35}], "agreement": {"margin": 0.03, "all methods but RPBE": {"on_each_member's_sign": {"agree": 2, "disagree": 0}, "on_each_pair's_order": {"agree": 1, "disagree": 0}}, "all methods": {"on_each_member's_sign": {"agree": 2, "disagree": 0}, "on_each_pair's_order": {"agree": 1, "disagree": 0}}, "HSE06-D3(BJ) against r²SCAN+rVV10": {"on_each_member's_sign": {"agree": 2, "disagree": 0}, "on_each_pair's_order": {"agree": 1, "disagree": 0}, "mean_difference": -0.03, "mean_absolute_difference_as_percent_of_the_mean_size": 3.4, "mean_absolute_difference_in_changes_between_members_as_percent_of_their_mean_size": 6.5}, "rev-vdW-DF2 against r²SCAN+rVV10": {"on_each_member's_sign": {"agree": 2, "disagree": 0}, "on_each_pair's_order": {"agree": 1, "disagree": 0}, "mean_difference": -0.28, "mean_absolute_difference_as_percent_of_the_mean_size": 6.9, "mean_absolute_difference_in_changes_between_members_as_percent_of_their_mean_size": 3.3}, "RPBE against r²SCAN+rVV10": {"on_each_member's_sign": {"agree": 2, "disagree": 0}, "on_each_pair's_order": {"agree": 1, "disagree": 0}, "mean_difference": -0.68, "mean_absolute_difference_as_percent_of_the_mean_size": 16.7, "mean_absolute_difference_in_changes_between_members_as_percent_of_their_mean_size": 2.8}}}]}